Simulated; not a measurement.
{"formula": "Cs4GeO4", "space_group": "P-1", "property": "effective masses", "method": {"name": "r²SCAN without spin–orbit coupling or phonons, as the bare bands' conductivity masses, averaged over each edge's carriers at 300 K", "program": "The DFT code and BoltzTraP2 26.3.1", "known_error": "We have no test on bands as narrow as its holes', whose masses depend strongly on the functional, and whose real carriers often hop as small polarons, while in our tests the electrons' masses of 12 semiconductors were 8% off HSE06's."}, "notes": ["A carrier's mass is the harmonic mean over directions.", "The distance to the next band is the least at one k-point, among the states within 0.1 eV of the edge.", "A density-of-states mass gives the effective density of states at 300 K, and can lie under the conductivity mass where a band isn't parabolic.", "Coordinates of k are in the reciprocal axes of the conventional cell.", "The remaining notes are on the crystal's structure and ground state.", "The gap in r²SCAN is typically 20 to 30% too narrow, by our tests."], "caution": "The crystal's structure or ground state is in some doubt; see the notes after the results.", "structure": {"cell": {"a": 7.012, "b": 6.992, "c": 10.274, "alpha": 77.85, "beta": 74.27, "gamma": 68.23}, "sites": [["Cs", "2i", 0.131, 0.1952, 0.3641], ["Cs", "2i", 0.1147, 0.8048, 0.1397], ["Cs", "2i", 0.3122, 0.298, -0.0135], ["Cs", "2i", 0.3952, 0.2937, 0.6023], ["Ge", "2i", 0.3284, 0.7815, 0.758], ["O", "2i", 0.1051, 0.7189, 0.8618], ["O", "2i", 0.2571, 0.9146, 0.6008], ["O", "2i", 0.3747, 0.9577, 0.8387], ["O", "2i", 0.4454, 0.4439, 0.2667]], "relaxed_in": "r²SCAN", "starting_structure": "a guess, made by putting other elements into another crystal's structure, and relaxing or resizing it with learned potentials"}, "values": {"electron_mass_mₑ": 0.61, "electron_masses_by_direction_mₑ": {"at 5° from [1−10]": 0.43, "along [110]": 0.73, "at 5° from the normal to the ab plane": 0.82}, "electron_density_of_states_mass_mₑ": 0.6, "effective_density_of_conduction_states_at_300_K_per_cm3": 1.2e+19, "conduction_bottom_at": "Γ", "distance_to_the_next_conduction_band_eV": 1.14, "hole_mass_mₑ": 9.4, "hole_masses_by_direction_mₑ": {"at 15° from [11−1]": 7.0, "at 17° from the normal to the bc plane": 8.8, "at 7° from [011]": 16}, "hole_density_of_states_mass_mₑ": 8.3, "effective_density_of_valence_states_at_300_K_per_cm3": 6e+20, "valence_top_at": "zone-boundary point k = (0.5, 0.5, 0)", "distance_to_the_next_valence_band_eV": 0.0}, "ground_state": {"method": "r²SCAN", "program": "dft", "energy_above_hull_meV_per_atom": 0, "magnetic_order": "none"}, "notes_on_the_results": {"notes": ["The remaining notes are on the crystal's structure and ground state.", "The crystal's relaxation moved far from the starting structure."]}, "run_times": {"this_property": ["r²SCAN single point with band energies, 5 runs (18 atoms, 24 k-points): from 11 s (bands at 62 k-points) to 48 s (bands at 320 k-points) on 16 vCPUs, summing to 2.0 min.", "BoltzTraP2, band interpolation and Boltzmann transport (18 atoms, 10 bands, 578 irreducible k-points): 8 s on 4 vCPUs (AMD EPYC).", "Together these used 32 vCPU-minutes."]}}